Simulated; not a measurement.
{"formula": "RbSbP2S6", "space_group": "P2_1", "property": "Bader charges", "method": {"name": "r²SCAN+rVV10, with Bader's analysis of the density", "program": "our DFT code", "known_error": "In our tests on over 100 crystals, our DFT code's and VASP's mean charges of an element differed by 0.01 e in the median, and by about 0.3 e at most, in perchlorates, where our DFT code's match a calculation with all the electrons."}, "notes": ["Sites are numbered by element in the order of the structure's list, and are given only where an element's atoms differ by 0.05 e or more.", "A Bader charge is not an oxidation state: in a salt it's usually smaller, and in an alloy it also counts how the atoms share the space.", "Our own script averages the atoms' charges, and gives any maximum of the density on a bond between two like atoms of a non-metal or metalloid to those atoms.", "The values leave out spin–orbit coupling.", "The remaining notes are on the crystal's structure and ground state.", "The gap in r²SCAN+rVV10 is typically 20 to 30% too narrow, by our tests."], "values": {"mean_charges_e": {"Rb": 0.84, "Sb": 1.34, "P": 1.37, "S": -0.82}, "charges_of_unlike_sites_e": {"P1": 1.26, "P2": 1.48, "S1": -0.86, "S2": -0.84, "S3": -0.7, "S4": -0.99, "S5": -0.78, "S6": -0.74}, "mean_basin_volumes_Å3": {"Rb": 27.2, "Sb": 22.1, "P": 11.0, "S": 30.4}}, "structure": {"cell": {"a": 6.716, "b": 7.662, "c": 9.858, "beta": 92.02}, "sites": [["Rb", "2a", 0.205, 0, 0.004], ["Sb", "2a", 0.3102, 0.2796, 0.485], ["P", "2a", 0.1946, 0.7012, 0.3305], ["P", "2a", 0.288, 0.4775, 0.201], ["S", "2a", 0.0666, 0.2886, 0.7445], ["S", "2a", 0.0811, 0.2947, 0.2421], ["S", "2a", 0.1746, 0.587, 0.5207], ["S", "2a", 0.3094, 0.5536, 0.0118], ["S", "2a", 0.4127, 0.8881, 0.3274], ["S", "2a", 0.4545, 0.9001, 0.6947]], "relaxed_in": "r²SCAN+rVV10", "starting_structure": "a guess, made by putting other elements into another crystal's structure, and relaxing or resizing it with learned potentials"}, "ground_state": {"method": "r²SCAN+rVV10", "program": "our DFT code", "energy_above_hull_meV_per_atom": 0, "magnetic_order": "none"}, "run_times": {"this_property": ["Our DFT code, r²SCAN+rVV10 single point with Bader charges (20 atoms, 80 k-points): 29 s on 16 vCPUs (Intel Xeon)."]}}